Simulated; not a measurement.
{"title": "Diffusion of I through Pd₂Si, as an interstitial", "series": ["I in silicides, between the sites", "Light impurities in Pd₂Si, between the sites"], "method": "Plane-wave PAW DFT in VASP 6.6.1, in a neutral periodic cell of the ideal crystal, of fixed size, with no spin–orbit coupling. The supercells have no spin, though PBEsol tested the guest's main structures for a moment. The learned potentials PET-OMat-S 1.0 and PET-MAD-S 1.6 proposed structures and shaped the optimiser's steps, and give none of the values. r²SCAN relaxed them with quicker settings: a coarse 2×2×2 k-mesh, a smearing of 0.2 eV, a cutoff of 400 eV, and softer PAW datasets, some with fewer semicore shells. Those also gave the guest's force constants, by central differences with the host held still. Its final energies are single points at 500 eV, with the recommended or harder datasets, on a 5×5×4 mesh in the coarse mesh's density (Harris's energy), extrapolated from a smearing of 0.1 eV to none. For those each structure was given any symmetry that it had within 0.1 Å, and stretched to those datasets' lattice, which was relaxed at 800 eV. r²SCAN+rVV10, PBEsol and RPBE gave single points at those structures on the coarse mesh, stretched to each one's own lattice (for r²SCAN+rVV10 only to first order, by the pressure), and take r²SCAN's correction for the mesh and its force constants. Each relaxed its own gases and elements.", "search": "Between them the potentials found 39 forms and tried 187 paths. r²SCAN's runs on those that could matter numbered 127 for single points, 11 for relaxations and 17 for searches for saddles. Each new saddle that converged was followed down to its ends. Twenty random cases were searched again, harder and from another seed but with the same potentials. They gave no path that was over 0.02 eV (1%) lower. The guest may push out a host atom that stays near, but the crystal has no other defect. In a real film, grain boundaries are often much faster than the lattice.", "definitions": "A migration barrier is the highest saddle of the lowest path found on which the guest can travel without end in those directions, over its lowest form. Directions are on the conventional cell's three axes. The diffusivity is a lone interstitial's, from harmonic transition-state theory for each hop found, summed over the crystal's network of them. It counts only the guest's own vibrations, and leaves out the host's, tunnelling, recrossing, expansion, melting and changes of phase. The theory fails where a barrier is under a few kT, and an error of 0.1 eV is 0.75 decades at 400 °C. The activation energy and D₀ are those of the tangent to ln D against 1/kT. The permeability is the interstitials' steady flux times a film's thickness, with 1 bar of each named gas on one side and no guest on the other. It assumes a dilute solution, surfaces in equilibrium with the gases, and that no compound of the guest forms, so under a reactive gas it's only a coefficient, to be scaled down to the guest's real activity. A relaxation volume is the defect's swelling of the crystal at a fixed shape: the rise in the cell's pressure times its volume, over the bulk modulus for an even scaling of the perfect crystal. A free crystal's can differ much where the crystal is anisotropic or its atoms shift under pressure, and a small one even in sign. The strain energy is roughly what the even swelling would release, and hasn't been taken off.", "known_errors": "We found no sound measurement for this sort of guest and host, so these values are unchecked. In tests, a still finer mesh moved barriers by up to 0.04 eV (3%) in eight cases, harder datasets at 600 eV by up to 0.01 eV (1%) in six, and a self-consistent density by as much in five. The fine mesh's own correction can be 0.2 eV (about 10%), so the path that the coarse one chose may not be quite the lowest. The cell's size wasn't tested. Relaxation volumes come from the coarse mesh, and were up to 12% off for five interstitials, and probably about 20% for copper's vacancy, though one doubtful test gave 50%. A hop that seemed to lie well under the highest had only one single point, which can miss its top.", "doubts": ["Some of these results are doubtful; see the notes after them."], "host": {"name": "Pd₂Si", "structure": "Fe₂P type", "space_group": "P-62m (189)", "r²SCAN lattice constants, Å": [6.475, 6.475, 3.509], "r²SCAN bulk modulus, under a uniform stretch with no relaxation, GPa": 197, "supercell": "108 sites, about 11 Å or more from their images", "formation energy, eV per atom": {"r²SCAN": -0.69, "r²SCAN+rVV10": -0.7, "PBEsol": -0.76, "RPBE": -0.66}, "r²SCAN mean Bader charges, e": {"Pd": -0.39, "Si": 0.77}}, "traps": "In r²SCAN, the Pd vacancy binds this guest by 1.48 eV. That vacancy isn't a plain one: with the guest a host atom leaves its site. In r²SCAN, the Si vacancy binds this guest by 3.01 eV. With vacancies in equilibrium, r²SCAN has at most about 10^-5 of the guests as interstitials at 400 °C. So a measured diffusivity would be that much lower, unless the guest moves faster with vacancies, which wasn't calculated. Such traps lower the effective diffusivity, but not the steady permeation by interstitials.", "values": {"migration barrier along [0 0 1], eV": {"static": {"r²SCAN": 2.74, "r²SCAN+rVV10": 2.89, "PBEsol": 2.92, "RPBE": 2.48}, "with zero-point energies": {"r²SCAN": 2.73, "r²SCAN+rVV10": 2.88, "PBEsol": 2.92, "RPBE": 2.48}}, "agreement": "r²SCAN, r²SCAN+rVV10, PBEsol and RPBE put the lowest static barrier from 2.48 to 2.92 eV, a spread of 16% of r²SCAN's value.", "directions": "No way in all three dimensions was established.", "diffusivity in the fastest direction": {"direction, in r²SCAN at 400 °C": "along [0 0 1]", "log₁₀ D, with D in m²/s": {"100 °C": {"r²SCAN": -42.7, "r²SCAN+rVV10": -44.7, "PBEsol": -45.2, "RPBE": -39.2}, "400 °C": {"r²SCAN": -26.3, "r²SCAN+rVV10": -27.4, "PBEsol": -27.6, "RPBE": -24.3}, "800 °C": {"r²SCAN": -18.7, "r²SCAN+rVV10": -19.4, "PBEsol": -19.5, "RPBE": -17.5}}, "activation energy at 400 °C, eV": {"r²SCAN": 2.71, "r²SCAN+rVV10": 2.87, "PBEsol": 2.91, "RPBE": 2.46}, "log₁₀ D₀ at 400 °C, with D₀ in m²/s": {"r²SCAN": -6.0, "r²SCAN+rVV10": -5.9, "PBEsol": -5.9, "RPBE": -5.9}}, "log₁₀ of the permeability in the fastest direction, in atoms m⁻¹ s⁻¹": {"under I₂": {"100 °C": {"r²SCAN": -68.0, "r²SCAN+rVV10": -68.3, "PBEsol": -69.1, "RPBE": -63.9}, "400 °C": {"r²SCAN": -29.8, "r²SCAN+rVV10": -29.9, "PBEsol": -30.4, "RPBE": -27.5}, "800 °C": {"r²SCAN": -12.0, "r²SCAN+rVV10": -12.1, "PBEsol": -12.4, "RPBE": -10.6}}, "under HI and H₂": {"100 °C": {"r²SCAN": -69.7, "r²SCAN+rVV10": -69.9, "PBEsol": -70.9, "RPBE": -65.1}, "400 °C": {"r²SCAN": -30.9, "r²SCAN+rVV10": -31.0, "PBEsol": -31.6, "RPBE": -28.4}, "800 °C": {"r²SCAN": -12.9, "r²SCAN+rVV10": -12.9, "PBEsol": -13.3, "RPBE": -11.3}}}}, "the lowest form, in r²SCAN": {"form": "The guest lies 1.75 Å from the nearest site, which is one of Si. Sites with no atom of their own within 0.7 Å: Si (1.8 Å from the guest), Si (1.8 Å from the guest). An atom of Si (3.1 Å from the guest) lies off the sites, or shares one. An atom of Si (3.1 Å from the guest) lies off the sites, or shares one.", "guest's nearest atoms' distances, Å": {"Pd": [2.57, 2.57, 2.57, 2.96, 2.96, 2.96, 2.96, 2.96, 2.96], "Si": [3.1, 3.1]}, "guest's Bader charge, e": 0.05, "guest's Bader volume, Å³": 20.5, "quanta of the guest's vibrations, meV": [11, 20, 20], "relaxation volume, Å³": 32.4, "strain energy of the fixed cell, eV": 0.42, "atoms around the guest (x y z from it, Å)": "Pd -0.65 -2.49 0.00; Pd -1.83 1.80 0.00; Pd 2.48 0.68 0.00; Pd -2.28 -0.42 1.84; Pd 1.50 -1.77 1.84; Pd 0.78 2.18 1.84; Pd -2.28 -0.42 -1.84; Pd 1.50 -1.77 -1.84; Pd 0.78 2.18 -1.84; Si 0.00 0.00 3.10; Si 0.00 0.00 -3.10"}, "the highest saddle for travel along [0 0 1], in r²SCAN": {"on a hop in which": "the guest moves 1.99 Å, an atom of Si moves 1.67 Å and an atom of Pd moves 1.17 Å", "form": "The guest lies 0.91 Å from the nearest site, which is one of Si. Sites with no atom of their own within 0.7 Å: Si (0.9 Å from the guest), Pd (2.4 Å from the guest), Si (4.8 Å from the guest). An atom of Si (2.5 Å from the guest) lies off the sites, or shares one. An atom of Pd (4.0 Å from the guest) lies off the sites, or shares one. An atom of Si (5.3 Å from the guest) lies off the sites, or shares one.", "guest's nearest atoms' distances, Å": {"Si": [2.51], "Pd": [2.58, 2.6, 2.64, 2.9, 2.91]}, "guest's Bader charge, e": -0.07, "guest's Bader volume, Å³": 22.5, "quanta of the guest's vibrations across the path, meV": [17, 22], "relaxation volume, Å³": 44.0, "strain energy of the fixed cell, eV": 0.78, "atoms around the guest (x y z from it, Å)": "Si -1.50 2.00 0.20; Pd 1.47 -1.86 1.00; Pd -0.81 -2.28 -0.97; Pd 2.27 1.00 -0.91; Pd 0.69 2.64 0.98; Pd -2.76 -0.13 0.89; Si -0.17 0.18 -3.26; Pd 1.84 0.60 2.75; Pd -0.88 -1.81 2.71; Pd 1.35 -1.62 -2.69"}, "path": {"about": "These hops can be repeated without end, with any steps between forms that differ by under 0.35 Å, which are taken to have no barrier and aren't listed. Energies here are r²SCAN's with the quicker settings, which can be 0.1 eV or more off, over form A, which is the lowest. A form with no energy wasn't fully relaxed in DFT, and its shape may be a learned potential's.", "forms": {"A": {"energy, eV": 0.0, "form": "The guest lies 1.75 Å from the nearest site, which is one of Si. Sites with no atom of their own within 0.7 Å: Si (1.8 Å from the guest), Si (1.8 Å from the guest). An atom of Si (3.1 Å from the guest) lies off the sites, or shares one. An atom of Si (3.1 Å from the guest) lies off the sites, or shares one.", "guest's nearest atoms' distances, Å": {"Pd": [2.57, 2.57, 2.57, 2.96, 2.96, 2.96, 2.96, 2.96, 2.96], "Si": [3.1, 3.1]}}, "B": {"energy, eV": 1.15, "form": "The guest is on a site of Si, 0.33 Å from its centre. An atom of Si (3.0 Å from the guest) stands on a site of Pd. An atom of Pd (4.1 Å from the guest) lies off the sites, or shares one.", "guest's nearest atoms' distances, Å": {"Pd": [2.57, 2.63, 2.67, 2.74, 2.75, 2.82, 2.94, 3.11], "Si": [3.0]}}, "C": {"energy, eV": 2.37, "form": "The guest lies 1.34 Å from the nearest site, which is one of Pd. Sites with no atom of their own within 0.7 Å: Pd (1.3 Å from the guest), Si (1.7 Å from the guest), Si (2.1 Å from the guest), Pd (2.5 Å from the guest), Si (3.5 Å from the guest). An atom of Si (2.5 Å from the guest) lies off the sites, or shares one. An atom of Pd (2.6 Å from the guest) lies off the sites, or shares one. An atom of Si (2.9 Å from the guest) lies off the sites, or shares one. An atom of Si (3.9 Å from the guest) lies off the sites, or shares one. An atom of Pd (3.9 Å from the guest) lies off the sites, or shares one.", "guest's nearest atoms' distances, Å": {"Si": [2.51, 2.87], "Pd": [2.6, 2.67, 2.71, 2.92, 3.03, 3.04]}}}, "hops": [{"from": "A", "to": "B", "top, eV": null, "note": "No saddle was shown to join these forms. The path is a learned potential's or a straight one, which DFT checked only by single points."}, {"from": "B", "to": "C", "in which": "the guest moves 1.99 Å, an atom of Si moves 1.67 Å and an atom of Pd moves 1.17 Å", "top, eV": 2.64}, {"from": "C", "to": "A", "in which": "an atom of Si moves 2.42 Å", "top, eV": 2.52}]}, "notes_on_the_results": {"doubts": ["The fixed cell holds 0.42 eV of strain with the lowest interstitial, and in a larger one its energy would probably be lower by half of that or more.", "With the highest saddle the whole cell distorts (its far half by 0.15 Å), so its energy may depend much on the cell's size.", "The fixed cell holds 0.78 eV of strain with the highest saddle, and in a larger one its energy would probably be lower by half of that or more."]}, "run_times": ["a perfect crystal, relaxed in r²SCAN in VASP, 4 runs (1 to 9 atoms): 72 to 520 s each on 32 vCPUs (AMD EPYC, Intel Xeon).", "a perfect crystal, relaxed in PBEsol in VASP, 3 runs (1 to 9 atoms): 35 to 534 s each on 32 vCPUs (AMD EPYC, Intel Xeon).", "a perfect crystal, relaxed in RPBE in VASP, 3 runs (1 to 9 atoms): 33 to 388 s each on 32 vCPUs (AMD EPYC, Intel Xeon).", "a perfect crystal, relaxed in r²SCAN+rVV10 in VASP, 3 runs (1 to 9 atoms): 38 to 1,070 s each on 32 vCPUs (AMD EPYC, Intel Xeon).", "a reference gas, relaxed in r²SCAN in VASP, with its vibrations, 3 runs (2 atoms): 191 to 381 s each on 16 vCPUs (AMD EPYC, Intel Xeon).", "a reference gas, relaxed in PBEsol in VASP, with its vibrations, 3 runs (2 atoms): 65 to 195 s each on 16 vCPUs (AMD EPYC).", "a reference gas, relaxed in RPBE in VASP, with its vibrations, 3 runs (2 atoms): 65 to 102 s each on 16 vCPUs (AMD EPYC).", "a reference gas, relaxed in r²SCAN+rVV10 in VASP, with its vibrations, 3 runs (2 atoms): 435 to 550 s each on 16 vCPUs (AMD EPYC, Intel Xeon).", "single points in r²SCAN and r²SCAN+rVV10 in VASP, with Bader charges by critic2, and r²SCAN's levels on the fine mesh, 7 runs (108 to 109 atoms): 2,068 to 8,275 s each on 32 vCPUs (AMD EPYC, Intel Xeon).", "a PBEsol single point in VASP, on the coarse mesh, 7 runs (108 to 109 atoms): 466 to 915 s each on 16 vCPUs (AMD EPYC, Intel Xeon).", "a RPBE single point in VASP, on the coarse mesh, 7 runs (108 to 109 atoms): 392 to 883 s each on 16 vCPUs (AMD EPYC, Intel Xeon).", "a search for forms and paths with the learned potential PET-OMat-S 1.0, which only proposes structures (109 atoms): 1,414 s on 8 vCPUs (Intel Xeon).", "a search for forms and paths with the learned potential PET-MAD-S 1.6, which only proposes structures (109 atoms): 1,989 s on 8 vCPUs (Intel Xeon).", "the choice of the next runs, with any further paths from the learned potential PET-OMat-S 1.0, 11 runs: 3 to 291 s each on 4 vCPUs (AMD EPYC, Intel Xeon).", "a r²SCAN single point in VASP, to screen a proposed structure, 127 runs (109 atoms): 394 to 1,976 s each on 16 vCPUs (AMD EPYC, Intel Xeon).", "a r²SCAN relaxation in VASP, with the guest's force constants, 11 runs (109 atoms): 1,479 to 4,010 s each on 32 vCPUs (AMD EPYC, Intel Xeon).", "a r²SCAN search for a saddle in VASP, with the guest's force constants and a descent to its ends, 15 runs (109 atoms): 1,509 to 24,759 s each on 32 vCPUs (AMD EPYC, Intel Xeon).", "a r²SCAN search for a saddle in VASP, from an elastic band, with the guest's force constants and a descent to its ends, 2 runs (109 atoms): 12,834 to 14,317 s each on 32 vCPUs (AMD EPYC).", "the choice of the next runs, with any further paths from the learned potential PET-OMat-S 1.0, 11 runs: 2 to 41 s each on 16 vCPUs (AMD EPYC 9755, Intel Xeon 6975P-C).", "PBEsol single points in VASP, with and without spin, 2 runs (109 atoms): 1,329 to 1,539 s each on 16 vCPUs (AMD EPYC)."]}